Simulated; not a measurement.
{"formula": "HfNi2ZnSb2", "space_group": "I-42d", "property": "plasma frequency and Fermi velocity", "method": {"name": "r²SCAN", "program": "The DFT code and BoltzTraP2 26.3.1", "known_error": "In our tests on 28 metals, its plasma frequencies missed the measured ones by 13% in the median and were mostly too high, most of all in the magnets Fe and FeSn, at 1.7 and 2.6 times the measured."}, "notes": ["BoltzTraP2 interpolated the bands from 288 irreducible k-points. The sums over the Fermi surface are at 300 K, without spin–orbit coupling. The plasma frequency is Drude's, unscreened. All electrons are taken to have one mean free path λ, which isn't calculated. Correlations that make electrons heavier are left out."], "caution": "Some of these results are doubtful; see the notes after them.", "values": {"plasma_frequency_eV": 0.62, "rms_fermi_velocity_1e5_m_per_s": 2.81, "resistivity_times_mean_free_path_1e-16_ohm_m2": 378, "lowest_plasma_frequency_eV": 0.61, "highest_plasma_frequency_eV": 0.62, "resistivity_times_mean_free_path_along_best_axis_1e-16_ohm_m2": 378, "resistivity_times_mean_free_path_along_worst_axis_1e-16_ohm_m2": 378}, "structure": {"cell": {"a": 6.002, "c": 12.028}, "sites": [["Hf", "4a", 0, 0, 0], ["Ni", "8d", 0.2465, 0.25, 0.125], ["Zn", "4b", 0, 0, 0.5], ["Sb", "8c", 0, 0, 0.254]], "relaxed_in": "r²SCAN", "starting_structure": "a guess, made by putting other elements into another crystal's structure, and relaxing or resizing it with learned potentials"}, "ground_state": {"method": "r²SCAN", "program": "dft", "energy_above_hull_meV_per_atom": 9, "magnetic_order": "none"}, "notes_on_the_results": {"notes": ["The plasma frequency is 0.62 eV in the ab plane and 0.61 along c, with a root mean square of 0.62. On their own k-mesh, these sums have 0.033 states per eV and atom at the Fermi level.", "In this method it has few carriers, whose number rests on a slight overlap of the bands, so these figures are only rough."]}, "run_times": {"this_property": ["r²SCAN single point with band energies (12 atoms, 200 k-points, bands at 46 k-points): 35 s on 4 vCPUs (AMD EPYC).", "r²SCAN single point with band energies, 4 runs (12 atoms, 200 k-points): from 15 s (bands at 100 k-points) to 44 s (bands at 320 k-points) on 16 vCPUs (AMD EPYC), summing to 2.2 min.", "BoltzTraP2, band interpolation and Boltzmann transport, 3 runs (12 atoms, 6 bands): from 2 s (46 irreducible k-points) to 4 s (100 irreducible k-points) on 4 vCPUs (AMD EPYC), summing to 9 s.", "Together these used 38 vCPU-minutes."]}}